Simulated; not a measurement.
{"formula": "La5InSn2", "space_group": "I4/mcm", "property": "magnetic ground state among collinear orders", "method": {"name": "r²SCAN", "program": "dft", "known_error": "On metals with no moment on V to Ni or in an f shell in our tests, it told rightly whether a magnet has a net moment or is an antiferromagnet in 4 of 7, gave moments to 7 of 18 that have no magnetic order, and made weak magnets' moments several times too large. Its competing phases and elements may have used any of our builds. Put on one zero, their energies agreed within 0.13 meV per atom in nine of ten, but about one magnetic run in fifty ended in another state."}, "notes": ["The moments are spins alone, and a site's is that within a sphere whose radius is about 0.4 of its atom's shortest bond.", "A label such as La1 counts that element's sites, in the structure's order.", "The values with spin–orbit coupling rest on a further run, with no atom moved and the spins started along c. All the others leave it out.", "The polarisation is averaged over about 0.1 eV.", "r²SCAN can give a metal moments that are too large, or that the real one lacks, and can choose the wrong order."], "caution": "Some of these results are doubtful; see the notes after them.", "structure": {"cell": {"a": 12.853, "c": 6.41}, "sites": [["La", "4b", 0, 0.5, 0.25], ["La", "16k", 0.0864, 0.2191, 0], ["In", "4a", 0, 0, 0.25], ["Sn", "8h", 0.1598, 0.6598, 0]], "relaxed_in": "r²SCAN", "starting_structure": "a guess, made by putting other elements into another crystal's structure, and relaxing or resizing it with learned potentials"}, "values": {"magnetic_order": "ferromagnetic", "kind_of_order_is_decided_in_this_method": false, "net_moment_μB_per_formula_unit": 1.01, "magnetisation_T": 0.044, "site_moments_μB": {"La1": 0.31, "La2": 0.03}, "spin_polarisation_at_fermi_level_percent": 20, "with_spin_orbit": {"sizes_of_spin_moments_μB": {"La": {"from": 0.03, "to": 0.33}}, "net_spin_moment_μB_per_formula_unit": 0.99}, "without_it_on_the_same_k_points": {"sizes_of_spin_moments_μB": {"La": {"from": 0.03, "to": 0.33}}, "net_spin_moment_μB_per_formula_unit": 0.99}, "list_of_orders": [{"order": "parallel spins", "energy_meV_per_magnetic_atom": 0}, {"order": "spins opposed in half of the La1–La1 pairs at 9.09 Å", "energy_meV_per_magnetic_atom": 4.9}, {"order": "spins opposed in all of the La1–La1 pairs at 9.09 Å", "energy_meV_per_magnetic_atom": 10.1}, {"order": "no moments", "energy_meV_per_magnetic_atom": 76}]}, "ground_state": {"method": "r²SCAN", "program": "dft", "energy_above_hull_meV_per_atom": 0}, "notes_on_the_results": {"notes": ["By their coarse meshes of k-points, the list's energies can be several meV off.", "Learned potentials relaxed some other structures of this formula and put them higher, and DFT didn't calculate them, so one may still be lower.", "The magnetic order is undecided, since the lowest states are too close to rank with confidence. One of them has opposed spins and no net moment, and the values are for another.", "This is the lowest state found from nine collinear starts. The list's distances and energies, per magnetic atom, are from rougher runs with fewer k-points, on the structure relaxed from parallel spins. With the two compared states relaxed and with the full k-points, the best other state lies 3.8 meV per magnetic atom higher. The atoms that count as magnetic here are 1/5 of the La."]}}